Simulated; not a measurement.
{"reaction": "Ir(CH2CHCH2)(CO)3 + H2O → IrH(CH2CHCH2)(OH)(CO)3", "what": "Oxidative addition in the gas: the metal inserts into the O–H bond of H2O.", "abbreviations": {"CH2CHCH2": "allyl"}, "about": "One reaction of two uncharged molecules in the gas. The first is a precursor for atomic layer or chemical vapour deposition, a fragment of one or the product of its earlier exchanges, and the other a co-reactant, etchant, by-product or radical that it may meet. Such reactions run where doses overlap, and are only analogues of those on a surface. The reaction was listed by rule, so the same pair may react faster in another way, and its molecules may never have been made. Each is taken as a monomer, though some, such as BH3 and many of Al's, dimerise. Formulas show which atoms are joined, and no multiple bonds.", "method": {"program": "PySCF 2.15.1, in Gaussian basis sets with density fitting. Elements beyond Kr have scalar-relativistic core potentials, and lighter ones no relativity.", "search": "The learned potential OrbMol-v2 searched each molecule's shapes, conformers and spins. It sought the path from random guesses with the bonds half made, and by drawing the free molecules together, and followed each saddle down on both sides. Isomers of one complex are taken to interconvert freely.", "structures": "The lowest few forms of each molecule and the lowest path's saddles were relaxed in ωB97X-D3(BJ), in def2-TZVP with def2-SVP on C and H. So were that path's intermediates, and the reactants' complex and the deepest one where the potential binds them by over 34 kJ/mol, in one whole spin. That functional also gave the harmonic vibrations (by finite differences), the dipoles, the Mayer bond orders and the Hirshfeld charges, whose free atoms are spherical, spin-restricted Hartree–Fock ones.", "energies": "Single points on those structures in def2-TZVPD, with no counterpoise correction. ωB97M-V is the main method, and each molecule has the spin that is lowest in it. Open shells are unrestricted, and so is a singlet saddle, pair's complex or molecule with a partly filled d shell, where ωB97X-D3(BJ) finds that lower. Those states were tested for stability only in that functional, from which the others start. The d⁰ molecules of Cr, Ru and Os were tested too, unless a doubt says otherwise, but are taken as open shells only where all four functionals prefer that by 8 kJ/mol or more, since exact exchange favours it. Other singlet molecules are restricted and untested. r²SCAN has no exact exchange, and usually puts barriers too low. Spin–orbit coupling is left out, but for the levels of free O, OH and halogen atoms, which are from separate first-order PBE0 runs in our DFT code.", "thermal_terms": "Ideal gases at 1 bar, of rigid rotors with unscaled harmonic vibrations, each in one conformer. The entropy of modes under about 100 cm⁻¹ is damped by Grimme's formula. All the methods share these terms.", "rates": "Transition-state theory from the free reactants over each saddle, with Eckart's tunnelling. That is in series with their meeting, as hard spheres 5 Å across, and with the products' parting, by detailed balance with such a meeting (or for a single product, with its falling apart at kT/h). They're forward rates, in the limit of high pressure, with any complex in a steady state. An error of 10 kJ/mol changes one eightfold at 300 °C. The shared entropies' error can be tenfold too, and isn't in the spread."}, "known_errors": ["Against measurements on small molecules, ωB97M-V missed three of our five marks. Its reaction enthalpies are off by 7 kJ/mol on average (8%) in 27 cases with no transition metal, which passed, and by 20 (24%) in 14 with one, which missed. Its 16 rates of abstraction are off threefold on average, which passed. Its 12 other rates are off twentyfold, and their changes between like cases by 106%, which missed. The worst are its only two of transition metals: Ti(NMe2)4 with NH3 is ten million times too slow, for no known reason, and Fe(CO)4 with H2, which changes spin, 20,000 times too fast. Its 20 activation energies are off by 7 kJ/mol (42%), which missed. In that order CCSD(T), which lacks that Ti case, is off by 6%, 16%, elevenfold, eightfold and 21%. Four more cases have no calculated rate. Nearly all the rates are of silanes and germanes, and none is of Mo, W, Ru, Rh or Ir, nor of an exchange between centres, a silylation, an addition to an oxo or a transfer of O.", "In 47 random cases with a rate, most of them small, a separate search from other random starts gave one over ten times higher in 1 (2%), by 300,000 times, and over ten times lower in 2.", "DFT refines only the potential's lowest saddle for a stage, unless that fails. "], "molecules": {"Ir(CH2CHCH2)(CO)3": {"spin": "singlet", "charges_e": ["Ir +0.07"], "dipole_D": 1.85, "symmetry_number": 1}, "H2O": {"spin": "singlet", "reacting_bonds": ["O–H 0.96 Å, order 1.00"], "dipole_D": 2.05, "symmetry_number": 2}, "IrH(CH2CHCH2)(OH)(CO)3": {"search": "This form is from a further search, which started from a minimum that was met in seeking a path to it. It's 27 kJ/mol under the first search's in ωB97M-V, from which the path was sought.", "spin": "singlet", "reacting_bonds": ["Ir–O 2.03 Å, order 0.75", "Ir–H 1.60 Å, order 0.83"], "charges_e": ["Ir +0.17"], "dipole_D": 2.22, "symmetry_number": 1}}, "the_parted_bond_in_the_product": "O–H 2.58 Å, order 0.00", "reaction_enthalpy_at_298_K_kJ_mol": {"ωB97M-V": 64.8, "PW6B95-D3(BJ)": 76.8, "PBE0-D3(BJ)": 79.5, "r²SCAN-D4": 64.4, "range": "15.1 kJ/mol, 21% of their mean size", "signs": "agree"}, "of_which_zero_point_kJ_mol": 2.9, "reaction_entropy_at_298_K_J_mol_K": -132.0, "ωB97M-V_reaction_free_energy_at_1_bar_kJ_mol": {"100 °C": 114.3, "200 °C": 127.7, "300 °C": 141.1, "400 °C": 154.2}, "paths": [{"whole_spin": "singlet", "tries": 312, "path": "The lowest found. A lower one may exist.", "stages": [{"saddle_between": "the reactants' complex and the product, by descents on the potential, whose saddle is like this one", "imaginary_mode_cm-1": "1423i", "enthalpy_over_the_free_reactants_at_298_K_kJ_mol": {"ωB97M-V": 187.4, "PW6B95-D3(BJ)": 192.4, "PBE0-D3(BJ)": 188.7, "r²SCAN-D4": 169.9, "range": "22.5 kJ/mol, 12% of their mean size", "signs": "agree"}, "of_which_zero_point_kJ_mol": -3.3, "entropy_at_298_K_J_mol_K": -136.4, "parting": ["O–H 1.40 Å, order 0.37"], "forming": ["Ir–O 2.14 Å, order 0.49", "Ir–H 1.66 Å, order 0.54"], "charge_on_the_first_reactants_atoms_e": 0.14, "structure_Å": "Ir 0.00 0.00 0.00; C 0.97 -0.39 1.89; H 1.43 -1.38 1.87; H 0.22 -0.39 2.70; C 2.00 0.66 2.17; H 1.62 1.65 2.45; C 3.32 0.50 2.07; H 3.76 -0.47 1.80; H 4.02 1.32 2.27; C -0.64 0.12 -1.84; O -0.98 0.14 -2.93; C -0.73 1.77 0.78; O -1.17 2.70 1.26; C -1.25 -1.28 0.55; O -1.98 -2.09 0.92; O 1.92 0.47 -0.82; H 2.49 0.61 -0.04; H 1.33 -0.77 -0.63"}]}], "rates": {"°C": [100, 200, 300, 400], "log10_rate_constant_cm3_per_molecule_and_s": {"ωB97M-V": [-39.1, -33.7, -30.1, -27.6], "PW6B95-D3(BJ)": [-39.8, -34.3, -30.6, -27.9], "PBE0-D3(BJ)": [-39.3, -33.9, -30.2, -27.7], "r²SCAN-D4": [-36.7, -31.8, -28.5, -26.2], "range": [3.1, 2.5, 2.1, 1.7]}, "ωB97M-V_log10_chance_per_collision": [-29.8, -24.5, -20.9, -18.4], "ωB97M-V_limited_at_300_°C_by": "a saddle", "ωB97M-V_tunnelling_factor_at_the_highest_saddle": [5.4, 2.5, 1.8, 1.5]}, "doubts": ["A single product has to lose its energy in collisions, so at a reactor's low pressure the rate can be far lower, or the product may fall apart in another way."], "run_times": ["search over shapes, conformers and spins, with the learned potential OrbMol-v2, 3 runs (3 to 18 atoms): 13 to 120 s each on 4 vCPUs (AMD EPYC, Intel Xeon).", "ωB97X-D3(BJ) relaxations and vibrations, and single points in four functionals, in PySCF, 2 runs (15 to 18 atoms): 1,408 to 4,737 s each on 8 vCPUs (AMD EPYC).", "ωB97X-D3(BJ) relaxations and vibrations, and single points in four functionals, in PySCF (3 atoms): 18 s on 4 vCPUs (AMD EPYC).", "search for a reaction's path, with the learned potential OrbMol-v2, 3 runs (18 atoms): 518 to 1,188 s each on 16 vCPUs (AMD EPYC, Intel Xeon).", "ωB97X-D3(BJ) saddle search and vibrations, and single points in four functionals, in PySCF (18 atoms): 1,813 s on 8 vCPUs (Intel Xeon).", "search for forms with the ligands in other places, with the learned potential OrbMol-v2 (18 atoms): 84 s on 4 vCPUs (AMD EPYC).", "ωB97X-D3(BJ) relaxations and vibrations, and single points in four functionals, in PySCF, 2 runs (18 atoms): 1,279 to 1,431 s each on 16 vCPUs (AMD EPYC)."]}